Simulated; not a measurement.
{"property": "nucleation of a metal on a surface: a small cluster, flat against heaped", "metal": "Ag", "atoms": 4, "substrate": "α-cristobalite SiO₂(101) with 4.9 single silanols per nm²", "series": ["Ag clusters on α-cristobalite SiO₂(101) with 4.9 single silanols per nm², by the number of atoms", "Clusters of 4 atoms on α-cristobalite SiO₂(101) with 4.9 single silanols per nm², by the metal", "Clusters of 4 Ag atoms, by the substrate"], "slab": "The slab was cut from the bulk crystal, with two sheets of tetrahedra. Its lowest layers are held at the bulk's places, and their cut bonds are capped with H. Its top was annealed with the learned potential PET-MAD-S 1.6, and r²SCAN+rVV10 then chose among several forms. Its cell has 112 atoms.", "method": "Plane-wave PAW DFT, with a dipole correction, a 2×2 k-mesh and 0.03 eV of Gaussian smearing, from which the energies are extrapolated to none. r²SCAN+rVV10 (cutoff 570 eV) chose the structures. PBEsol (510 eV) and rev-vdW-DF2 (510 eV) relaxed those again wherever they give a value, with no wider search. All are on r²SCAN+rVV10's lattice. HSE06+D3(BJ) (510 eV) gives single points on r²SCAN+rVV10's structures. In the DFT code each final energy had a search for lower electronic states with collinear spins, which doesn't try every magnetic order. There is no spin–orbit, zero-point or thermal term, and no vibrations were calculated. The free atom is in each method's lowest state, which needn't be the real atom's.", "search": "The learned potentials PET-MAD-S v1.6.0 and PET-OMat-S v1.0.0 (with D3) and a third one relaxed 490 random, grown and altered starts, and any that split or came within 4.3 Å of its periodic image was dropped. r²SCAN+rVV10 at 450 eV on a 1×1 k-mesh shifted off Γ began to relax 16 of their low structures, and went on with 8, of which 4 had the full settings. A potential also chose some of the relaxations' steps, but every structure here ends on DFT's own forces (at most 0.06 eV/Å, or 0.08 in the other relaxed methods).", "definitions": "A cluster is heaped if an atom sits on top of others, or stands over 1.2 Å above one and clearly further from the slab, so an upright one counts. Any other is called flat, and can be tilted, puckered or even three-dimensional. Either may be a saddle. One under which a bond of the slab has parted counts apart, as reacted. Reactions, alloying and defects weren't searched for. But for their difference, the energies are of the lower of flat and heaped, and a positive binding is a gain.", "known_errors": "This method missed our own marks against measurements. In r²SCAN+rVV10, dimers' binding on metals had a median error of 47% (0.09 eV; always guessing the measured median gives 34%), too strong in 6 of 14, with the right sign in 10 of 11 changes over 0.1 eV. Lone atoms' binding, nearly all on metals, had a median error of 26% (0.53 eV; always guessing the measured median gives 15%), too strong in 21 of 26, with the right sign in 48 of 62 changes over 0.1 eV. Whether the flat cluster of six is the lower gave the observed wetting in 50 of 59 pairs, and wrongly said 'wets' in 9 and 'does not wet' in 0, while guessing that metals alone are wetted gets 50. No nitride, silica or passivated face was among these. A search of twice the effort from another seed, on 25 random pairs of this sort, ended over 0.1 eV lower for 8 of 129 structures and as much higher for 1 (by at most 1.2 eV, or 11% of that one's binding against free atoms). It found 6 forms that the first hadn't, and missed 3. With a denser mesh (and a metal one layer thicker) or a wider sheet, the binding per atom of 12 clusters of four against free atoms moved by at most 0.09 eV (2%). Heaped less flat moved by at most 0.11 eV (10% of its mean size), but for one case whose new search missed the lowest heap, by 2.0 eV.", "doubts": ["Some of these results are doubtful; see the notes after them."], "energies_eV": {"heaped less flat, for the whole cluster (positive if flat is lower)": {"r²SCAN+rVV10": 0.02, "PBEsol": -0.02, "rev-vdW-DF2": -0.01, "HSE06+D3(BJ)": -0.01}, "binding per atom, against lone adatoms": {"r²SCAN+rVV10": 1.18, "PBEsol": 1.31, "rev-vdW-DF2": 1.19, "HSE06+D3(BJ)": 1.11}, "binding of the last atom, against a lone adatom": {"r²SCAN+rVV10": 1.88, "PBEsol": 1.99, "rev-vdW-DF2": 1.88}, "energy per atom over the bulk metal": {"r²SCAN+rVV10": 1.58, "PBEsol": 1.55, "rev-vdW-DF2": 1.35}, "binding per atom, against free atoms": {"r²SCAN+rVV10": 1.6, "PBEsol": 1.54, "rev-vdW-DF2": 1.41, "HSE06+D3(BJ)": 1.41}, "binding against two clusters, of 2 and 2 atoms": {"r²SCAN+rVV10": 0.93, "PBEsol": 0.73, "rev-vdW-DF2": 0.69, "HSE06+D3(BJ)": 0.74}}, "agreement_on_the_sign": {"heaped less flat, for the whole cluster (positive if flat is lower)": "too close to tell, as a value is within 0.05 eV of zero", "binding per atom, against lone adatoms": "all 4 methods agree"}, "structures_in_r²SCAN+rVV10": {"surface_cell_ang": [[12.86, 0.0], [-2.05, 12.69]], "flat": {"shape": "planar", "raised_atoms": 0, "distances_between_neighbours_ang": [2.59, 2.68, 2.69, 2.7, 2.74], "each_atom's_nearest_in_the_slab_ang": ["O 3.06, O 3.13, Si 3.43", "O 2.44", "H 2.34", "O 2.39"], "heights_over_the_clean_slab's_highest_atom_but_H_ang": [1.4, 1.49, 1.94, 1.32], "largest_move_of_a_slab_atom_but_H_ang": 0.34, "bader_charge_e": 0.08, "atoms'_Hirshfeld_moments_muB": [0.0, 0.0, 0.0, 0.0], "moment_of_the_cell_muB": 0.0, "highest_filled_and_lowest_empty_level_on_the_mesh_from_the_vacuum_eV": [-4.35, -2.63], "binding_within_the_cluster_lifted_off_and_frozen_eV": 5.01, "binding_of_that_frozen_cluster_to_the_slab_eV": 1.37, "distance_to_its_periodic_image_ang": 8.5, "atoms_from_its_middle_ang": ["Ag 1.02 -2.11 -0.14", "Ag -1.17 -0.58 -0.05", "Ag -0.99 2.11 0.40", "Ag 1.14 0.58 -0.22"], "nearest_slab_atoms_ang": ["H -1.10 3.90 -1.11", "O 2.78 1.22 -1.82", "O -2.92 -1.58 -1.43", "O -1.54 0.07 -2.90", "H -3.02 -2.53 -1.37", "H 3.70 1.38 -1.55", "O 0.58 -4.82 -1.50", "O 2.19 -3.13 -2.85", "O -1.04 4.51 -1.88", "Si -2.80 -0.94 -2.93", "O 1.00 0.26 -3.56"]}, "heaped": {"shape": "planar", "raised_atoms": 2, "distances_between_neighbours_ang": [2.57, 2.66, 2.71, 2.71, 2.78], "each_atom's_nearest_in_the_slab_ang": ["H 2.56, O 2.83", "O 2.31", "H 2.65", "H 2.40"], "heights_over_the_clean_slab's_highest_atom_but_H_ang": [1.27, 1.07, 2.36, 2.39], "largest_move_of_a_slab_atom_but_H_ang": 0.36, "bader_charge_e": 0.12, "atoms'_Hirshfeld_moments_muB": [0.0, 0.0, 0.0, 0.0], "moment_of_the_cell_muB": 0.0, "highest_filled_and_lowest_empty_level_on_the_mesh_from_the_vacuum_eV": [-4.58, -2.96], "binding_within_the_cluster_lifted_off_and_frozen_eV": 5.02, "binding_of_that_frozen_cluster_to_the_slab_eV": 1.34, "distance_to_its_periodic_image_ang": 8.3, "atoms_from_its_middle_ang": ["Ag 0.30 -2.32 -0.51", "Ag 1.06 0.35 -0.70", "Ag -1.06 -0.32 0.59", "Ag -0.31 2.28 0.62"], "nearest_slab_atoms_ang": ["O 2.85 0.93 -2.05", "H -0.87 3.59 -1.32", "H -2.15 -1.99 -1.14", "O 0.79 -4.85 -1.68", "H 3.73 1.14 -1.71", "O 1.18 0.00 -3.85", "O -2.93 -1.71 -1.67", "O -0.18 -3.40 -3.55", "Si 2.72 0.38 -3.60", "O -0.83 4.20 -2.08", "Si 1.14 -4.25 -3.16"]}}, "states_in_HSE06+D3(BJ)": {"flat": {"moment_of_the_cell_muB": 0.0, "highest_filled_and_lowest_empty_level_on_the_mesh_from_the_vacuum_eV": [-4.37, -2.35]}, "heaped": {"moment_of_the_cell_muB": 0.0, "highest_filled_and_lowest_empty_level_on_the_mesh_from_the_vacuum_eV": [-4.62, -2.66]}, "clean slab": {"band_edges_from_the_vacuum_on_a_2x2_mesh_through_Gamma_eV": [-9.17, -1.4]}, "D3's_part_of_heaped_less_flat_which_can_jump_with_coordination_eV": 0.08}, "lone_adatom": {"binding_against_the_free_atom_eV": {"r²SCAN+rVV10": 0.41, "PBEsol": 0.23, "rev-vdW-DF2": 0.22, "HSE06+D3(BJ)": 0.3}, "in_r²SCAN+rVV10": {"each_atom's_nearest_in_the_slab_ang": ["H 2.38, O 2.51, O 2.82"], "heights_over_the_clean_slab's_highest_atom_but_H_ang": [0.95], "largest_move_of_a_slab_atom_but_H_ang": 0.29, "bader_charge_e": 0.07, "atoms'_Hirshfeld_moments_muB": [0.7], "moment_of_the_cell_muB": 1.0, "highest_filled_and_lowest_empty_level_on_the_mesh_from_the_vacuum_eV": [-4.23, -2.97]}}, "free_atom's_unpaired_electrons": {"r²SCAN+rVV10": 1.0, "PBEsol": 1.0, "rev-vdW-DF2": 1.0, "HSE06+D3(BJ)": 1.0}, "bulk_metal_cohesive_energy_eV": {"r²SCAN+rVV10": 3.17, "PBEsol": 3.09, "rev-vdW-DF2": 2.77}, "clean_slab_in_r²SCAN+rVV10": {"band_edges_from_the_vacuum_on_a_2x2_mesh_through_Gamma_eV": [-8.31, -1.59]}, "other_runs": "Those of the lone adatom, the clean slab and the other references are in this pair's record of two atoms, and each smaller cluster's in its own.", "notes_on_the_results": {"doubts": ["Under the flat cluster of 3, a slab atom over 4.5 Å away moved by 1.4 Å, so its energy may include a change of the surface itself.", "Under the flat cluster, a slab atom over 4.5 Å away moved by 1.4 Å, so its energy may include a change of the surface itself."]}, "run_times": ["relaxations with a learned potential, and not DFT, 5 runs (116 atoms): 1 to 30 s each on one shared H100.", "search for a cluster's structures on the learned potential PET-MAD-S v1.6.0 (116 atoms): 664 s on 8 vCPUs (Intel Xeon).", "search for a cluster's structures on the learned potential PET-OMat-S v1.0.0 (116 atoms): 1,039 s on 8 vCPUs (AMD EPYC).", "r²SCAN+rVV10 points of a first look at a cluster, in the DFT code, 4 runs (116 atoms): 86 to 209 s each on 8 vCPUs (AMD EPYC, Intel Xeon).", "r²SCAN+rVV10 points of a first look at a cluster (first steps chosen on PET-MAD-S v1.6.0, corrected to them), in the DFT code, 5 runs (116 atoms): 165 to 287 s each on 8 vCPUs (AMD EPYC, Intel Xeon).", "r²SCAN+rVV10 points of a first look at a cluster (first steps chosen on PET-OMat-S v1.0.0, corrected to them), in the DFT code, 7 runs (116 atoms): 109 to 335 s each on 8 vCPUs (AMD EPYC, Intel Xeon).", "r²SCAN+rVV10 points that relax a cluster, in the DFT code, 4 runs (116 atoms): 82 to 125 s each on 8 vCPUs (AMD EPYC, Intel Xeon).", "r²SCAN+rVV10 points that relax a cluster (first steps chosen on PET-MAD-S v1.6.0, corrected to them), in the DFT code, 3 runs (116 atoms): 107 to 893 s each on 8 vCPUs (Intel Xeon).", "r²SCAN+rVV10 points that relax a cluster (first steps chosen on PET-OMat-S v1.0.0, corrected to them), in the DFT code (116 atoms): 262 s on 8 vCPUs (AMD EPYC).", "r²SCAN+rVV10 points that relax a cluster, with the search for lower states, in the DFT code, 4 runs (116 atoms): 269 to 687 s each on 16 vCPUs (AMD EPYC, AMD EPYC 9755, Intel Xeon).", "PBEsol points that relax a cluster, with the search for lower states, in the DFT code, 2 runs (116 atoms): 204 to 290 s each on 16 vCPUs (AMD EPYC, Intel Xeon).", "rev-vdW-DF2 points that relax a cluster, with the search for lower states, in the DFT code, 2 runs (116 atoms): 154 to 155 s each on 16 vCPUs (AMD EPYC).", "HSE06+D3(BJ) single point of a cluster on its slab, with the search for lower states, in the DFT code, 2 runs (116 atoms): 1,599 to 3,171 s each on 32 vCPUs (AMD EPYC 9755, Intel Xeon).", "r²SCAN+rVV10 single points of a cluster lifted off its slab, with the search for lower states, in the DFT code, 2 runs (4 atoms): 92 to 270 s each on 8 vCPUs (AMD EPYC, Intel Xeon)."]}